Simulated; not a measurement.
{"property": "cleavage", "host": "GaP", "host_structure": "zinc-blende", "plane": "(1 1 0)", "series": ["The cleavage of zinc-blende GaP", "The cleavage of zinc-blende crystals on (1 1 0)"], "definition": "The work of separation is the energy to part the crystal at a cut, per unit area, and so is the sum of the two new faces' energies. The rigid one moves the two sides apart with no atom relaxed, and the traction is its slope with the opening. The cut is the one with the lowest relaxed work that was found in the plane's own cell, and the lowest work also counts any wider cell that was searched. Griffith's toughness is the stress intensity at which a sharp mode-I crack on this plane releases the lowest work, by anisotropic elasticity in plane strain. It is given as a range over the directions of the crack's front. It leaves out lattice trapping and plastic flow, so a ductile metal's real toughness is far higher. The z axis is the plane's normal, so a slab's upper face is (1 1 0).", "method": "r²SCAN in VASP 6.6.1 (a patched build), on 20 atoms that are 19.3 Å thick, in a cell of 3.86 × 5.45 Å, with about 12.5 Å of vacuum once they're apart. The learned potential PET-MAD ranked 2 cuts of the plane's own cell, and searched the lowest for other forms, in 34 relaxations from shakes and bursts of heat. It searched 3 doubled cells and the 2×2 one likewise, for reconstructions and stepped cuts, in 1403 more. r²SCAN then relaxed the starts that are listed, and every value and structure here is DFT's. No atom was added or removed, and a reconstruction of a longer period would be missed. Proposed forms in which a layer peels off were left out, since in a metastable crystal they begin another phase. So were clean faces on which the search's heat or hard shakes had put an atom on another element's site, or sunk one metal below another, which takes diffusion. The slab's middle, with 4 of its atoms, was held as in the crystal. The rest was relaxed on 32 k-points, and the energy is on 64 k-points, with Gaussian smearing of 0.1 eV and, where its faces differ, a dipole correction. A relaxation had that only if the slab has a gap and its two vacuum levels differ by over 1 eV. The closed cell has the same points in the plane, and its cut was opened by lengthening its third vector, with fewer points along that as it opens. All values are from plane waves to 600 eV and the PAW datasets Ga_h and P_h. Stresses were corrected for the basis's Pulay stress. Moments, parallel on each face, were tried on the atoms that lose bonds, in the rigid cut and in any low slab with a gap under 0.6 eV. A magnetic state is given if it's over 4 meV lower, so where moments are just setting in, a traction can be too high by a few per cent of the peak. PBEsol and r²SCAN+rVV10 repeated the key energies, and the traction at r²SCAN's peak, as single points on its structures, strained to their own lattices, but for r²SCAN+rVV10, which is on r²SCAN's. HSE06 repeated the relaxed work on the unstrained structures and 12 k-points, with r²SCAN's change to the finer mesh added. The other functionals had the starting moments of r²SCAN's magnetic states, and tried no others. Bader's charges are from critic2. Neighbours are listed out to 2.88 Å, or to 1.22 times the nearest one's distance if that is more, and gaps are those on the k-mesh. There is no spin–orbit coupling, zero-point motion or temperature.", "known_errors": "On the cases calculated so far, the main method missed its check against published measurements, most of them taken from abstracts or at second hand: Griffith's toughness was off by 31% (0.18 MPa√m) at the median of 37 measured planes of brittle crystals, and too low in 25, and the order was right in 92% of the pairs whose measurements differ by over 30%. The plane of lowest toughness was one that is seen to cleave most readily in 36 of 47 crystals. In a sample of planes, a finer k-mesh or a thicker slab moved the work by under 1%, but by 3% where a face reconstructs deeply. Single points in a second code, our DFT code, on the same structures gave most works within 2%, and all within about 4%. With dispersion a slab still attracts its images: twice the vacuum raised such functionals' works by up to 0.013 J/m², which is 3% of a layered crystal's. A harder search of the wider cells was then added wherever a wider form competes, except in metallic elements, but such a plane may have a still lower one. The traction is that of the cut of the lowest rigid work, and on the learned potential another cut's peak is over 10% lower in 4% of planes.", "rigid_work_of_separation_J_per_m2": {"r2SCAN": 2.95, "PBEsol": 2.86, "r2SCAN+rVV10": 3.24}, "relaxed_work_of_separation_J_per_m2": {"r2SCAN": 1.829, "PBEsol": 1.778, "r2SCAN+rVV10": 2.12, "HSE06": 1.722}, "agreement_on_the_lowest_work": "The methods span 0.398 J/m², or 21% of their mean size.", "peak_traction_GPa": {"r2SCAN": 19.8, "PBEsol": 19.3, "r2SCAN+rVV10": 20.5}, "agreement_on_the_traction": "The methods span 1.2 GPa, or 6% of their mean size.", "opening_at_the_peak_r2SCAN_ang": 0.6, "Griffith_toughness_r2SCAN_MPa_sqrt_m": [0.51, 0.54], "stiffness_along_the_normal_r2SCAN_GPa": 175, "cut": {"bonds_broken_in_the_cell": "2 Ga–P of 2.36 Å", "outermost_atoms": "1 Ga + 1 P on both faces", "gap_between_its_atomic_planes_ang": 1.93, "bonds_broken_per_nm2": 9.5, "rigid_work_per_broken_bond_r2SCAN_eV": 1.94}, "perfect_crystal_r2SCAN": {"space_group": "F-43m (216)", "conventional_cell_to_which_the_indices_refer": {"a_ang": 5.452}, "gap_eV": 1.85, "atoms": [{"element": "Ga", "neighbours_ang": "4 P at 2.361", "bader_charge_e": 0.9}, {"element": "P", "neighbours_ang": "4 Ga at 2.361", "bader_charge_e": -0.9}]}, "rigid_opening_r2SCAN": {"columns": ["opening_ang", "energy_J_per_m2", "traction_GPa", "gap_eV"], "rows": ["0 | 0.0 | -0.02 | 1.89", "0.15 | 0.084 | 10.1 | 1.86", "0.3 | 0.284 | 15.8 | 1.81", "0.45 | 0.549 | 18.8 | 1.74", "0.6 | 0.842 | 19.8 | 1.66", "0.8 | 1.235 | 19.0 | 1.52", "1.05 | 1.679 | 16.2 | 1.32", "1.4 | 2.163 | 11.3 | 1.08", "1.9 | 2.573 | 5.66 | 0.88", "2.6 | 2.831 | 1.69 | 0.8", "3.6 | 2.926 | 0.4 | 0.79", "apart | 2.952 | – | 0.8"]}, "starts_on_the_coarser_mesh_r2SCAN": [{"start": "the rigid cut", "work_J_per_m2": 1.83, "ended": "as the one given"}, {"start": "a shake of the best", "work_J_per_m2": 1.83}], "relaxed_slab_r2SCAN": {"slab_gap_eV": 1.37, "ionisation_energy_of_the_highest_filled_level_which_may_be_a_surface_state_eV": 5.53, "outermost_atoms_of_either_face": [{"element": "P", "depth_ang": 0.0, "moved_outwards_ang": 0.2, "moved_sideways_ang": 0.13, "neighbours_ang": "2 Ga at 2.317, 1 Ga at 2.375", "bader_charge_e": -0.79}, {"element": "Ga", "depth_ang": 0.61, "moved_outwards_ang": -0.42, "moved_sideways_ang": 0.36, "neighbours_ang": "3 P at 2.319", "bader_charge_e": 0.82}, {"element": "Ga", "depth_ang": 2.04, "moved_outwards_ang": 0.08, "moved_sideways_ang": 0.03, "neighbours_ang": "2 P at 2.363, 1 P at 2.375, 1 P at 2.392", "bader_charge_e": 0.88}, {"element": "P", "depth_ang": 2.14, "moved_outwards_ang": -0.01, "moved_sideways_ang": 0.03, "neighbours_ang": "1 Ga at 2.322, 2 Ga at 2.363, 1 Ga at 2.382", "bader_charge_e": -0.9}], "structure": {"cell_ang": [[3.855, 0.0, 0.0], [0.0, 5.452, 0.0], [0.0, 0.0, 29.8]], "atoms_ang": ["Ga 3.855 5.811 6.666", "P 1.928 1.488 6.053", "Ga 5.783 8.151 8.097", "P 3.855 4.061 8.192", "Ga 7.711 10.900 10.128", "P 5.783 6.819 10.084", "Ga 9.638 13.622 12.021", "P 7.711 9.532 12.042", "Ga 11.566 16.357 13.961", "P 9.638 12.267 13.961", "Ga 13.494 19.083 15.888", "P 11.566 14.994 15.888", "Ga 15.421 21.801 17.828", "P 13.494 17.711 17.807", "Ga 17.349 24.531 19.721", "P 15.421 20.449 19.765", "Ga 19.277 27.233 21.751", "P 17.349 23.144 21.657", "Ga 21.204 30.346 23.183", "P 19.277 26.023 23.796"]}}, "run_times": ["r²SCAN relaxation of the crystal, in VASP (2 atoms): 172 s on 16 vCPUs (AMD EPYC).", "a search of cuts and their faces on the learned potential PET-MAD (20 atoms): 96 s on 16 vCPUs (AMD EPYC).", "r²SCAN relaxation of a slab, in VASP (20 atoms): 2,456 s on 16 vCPUs (AMD EPYC).", "r²SCAN relaxation of a slab, from a shake, in VASP (20 atoms): 4,110 s on 16 vCPUs (AMD EPYC).", "r²SCAN single point of the closed cell, in VASP, 2 runs (20 atoms): 100 to 717 s each on 16 vCPUs (AMD EPYC).", "r²SCAN single point of a slab, in VASP, 3 runs (20 atoms): 338 to 1,944 s each on 16 vCPUs (AMD EPYC).", "r²SCAN single point of a partly opened cut, in VASP, 10 runs (20 atoms): 379 to 1,274 s each on 16 vCPUs (AMD EPYC, Intel Xeon).", "PBEsol relaxation of the crystal, in VASP (2 atoms): 17 s on 16 vCPUs (AMD EPYC).", "PBEsol single point of the closed cell, in VASP (20 atoms): 159 s on 16 vCPUs (Intel Xeon).", "PBEsol single point of a slab, in VASP, 2 runs (20 atoms): 220 to 269 s each on 16 vCPUs (AMD EPYC, Intel Xeon).", "PBEsol single point of a partly opened cut, in VASP (20 atoms): 205 s on 16 vCPUs (AMD EPYC).", "r²SCAN+rVV10 single point of the closed cell, in VASP (20 atoms): 562 s on 16 vCPUs (AMD EPYC).", "r²SCAN+rVV10 single point of a slab, in VASP, 2 runs (20 atoms): 522 to 549 s each on 16 vCPUs (AMD EPYC).", "r²SCAN+rVV10 single point of a partly opened cut, in VASP (20 atoms): 800 s on 16 vCPUs (AMD EPYC).", "HSE06 single point of the closed cell, in VASP (20 atoms): 1,321 s on 32 vCPUs (Intel Xeon).", "HSE06 single point of a slab, in VASP (20 atoms): 2,190 s on 32 vCPUs (AMD EPYC).", "a search of faces in a wider cell on the learned potential PET-MAD, 4 runs (40 to 80 atoms): 840 to 3,971 s each on 16 vCPUs (AMD EPYC, Intel Xeon).", "r²SCAN phonons and stiffness of the unstrained crystal, in VASP (32 atoms): 3,391 s on 32 vCPUs (AMD EPYC)."]}